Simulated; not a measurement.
{"material": "P6₃/mmc Sc₂O₂S(0001) on R-3c Al₂O₃(0001)", "family": "junctions of semiconductors and insulators", "design": {"substrate": "Al2O3", "film": "Sc2O2S", "fit": 1}, "method": "One abrupt interface between two stoichiometric slabs in vacuum, at 0 K, with the film strained to the substrate. Indices are on the axes of each space group's standard setting. Each crystal was relaxed beforehand in r²SCAN+rVV10 in VASP. The learned potential PET-MAD ranked its faces and endings, and with D3 chose the arrangement, and but for magnetic metals and some other magnets set the film's thinning and inner displacements and each slab's far face, which DFT holds as they are. r²SCAN+rVV10 in our DFT code (PAW, 480 eV, dipole correction) relaxed up to 6 Å on each side of the interface, and the same atoms of each slab alone, for up to three pairs of endings. The values are those of the pair with the highest work of separation less the cost of its two cuts, which is the potential's less what the bare slabs gain in DFT. Band edges are those of the unstrained bulk crystals in HSE06, plus any spin–orbit shift from r²SCAN in VASP, lined up by the atoms' potentials in each slab's middle, and followed to the interface along any field there.", "check_against_measurements": {"summary": "The valence offsets were compared with published measurements on 103 pairs, whatever face was measured, and the conduction offsets on 40, many of them derived from measured gaps. They were 0.91 and 0.93 eV off (root mean square). Half of the valence offsets were within 0.38 eV, but 19 missed by over 1 eV, and the worst by 3.9 eV. Sorted afterwards, those with a face that is said to be made neutral by a partly filled plane, or with a warning of a field, did no better than predicting no change, and those with a gap of over 6 eV were about 1.2 eV off. The work and the dipole are unchecked. About a fifth of the library was added after this comparison: most of its magnets, ordered alloys and semimetals, every crystal of over 24 atoms, and those with Pr, Nd or a noble gas.", "properties": {"valence offset": {"bar": "missed, with a mean error in a change of 0.92 eV, against a bar of 0.35 and 1.76 for predicting no change", "least_change_taken_as_resolved": "0.95 eV"}, "conduction offset": {"bar": "missed, with a mean error in a change of 0.70 eV, against a bar of 0.35 and 1.42 for predicting no change", "least_change_taken_as_resolved": "0.95 eV"}}}, "known_limit": "Our DFT code often warns that a k-mesh, which is shifted off Γ, lacks the crystal's symmetry. For 107 bulk crystals with that warning, the HSE06 gaps were within 0.1 eV of VASP's. Its effect on the slabs is untested.", "warnings": ["Nothing tests how far the two crystals would react in time, or whether this interface could be grown. Other faces, endings or oxygen contents can give very different values."], "caution": "Some of these results are doubtful; see the notes after them.", "substrate": {"formula": "Al2O3", "space_group": "R-3c", "lattice_lengths_A": [4.749, 4.749, 12.952], "face": "(0001)", "cells_in_the_ending": 1, "outer_planes_before_relaxing": "Al, O₃ at 0.8 Å, Al at 1.7 Å, Al at 2.2 Å", "on_the_relaxed_bare_face": "each element's outermost atom lies at a depth of 0.0 Å for Al and 0.2 Å for O", "hse06_gap_eV": 8.2, "r2scan_rvv10_gap_without_spin_orbit_coupling_eV": 7.18, "spin_orbit_coupling_included": false, "bare_ionisation_energy_eV": 7.6, "bare_electron_affinity_eV": -0.59}, "film": {"formula": "Sc2O2S", "space_group": "P6_3/mmc", "lattice_lengths_A": [3.527, 3.527, 12.538], "face": "(0001)", "cells_in_the_ending": 1, "outer_planes_before_relaxing": "O, Sc at 0.5 Å, S at 2.3 Å", "on_the_relaxed_bare_face": "each element's outermost atom lies at a depth of 0.0 Å for O, 0.6 Å for Sc and 2.3 Å for S", "note": "The lattice lengths are the unstrained crystal's, and the bare levels the strained film's.", "hse06_gap_eV": 3.24, "r2scan_rvv10_gap_without_spin_orbit_coupling_eV": 2.39, "spin_orbit_coupling_included": false, "bare_ionisation_energy_eV": 5.94, "bare_electron_affinity_eV": 2.7}, "fit": "7 cells of Sc₂O₂S(0001) on 4 of Al₂O₃(0001), with [1-540] along [1-210], in 78.1 Å² and 265 atoms; the film is strained by +1.8% and +1.8% in the plane and −1.1% along its normal", "values": {"valence_offset_eV": 0.88, "conduction_offset_eV": -4.08, "work_of_separation_J_per_m2": 1.4, "shortest_distance_across_A": 1.81, "interface_dipole_eV": -0.79, "alignment": "straddling (type I), with the lower conduction edge in Sc₂O₂S and the higher valence edge in Sc₂O₂S"}, "standard_errors": {}, "definitions": {"valence_offset_eV": "The film's valence edge less the substrate's.", "conduction_offset_eV": "The film's conduction edge less the substrate's.", "work_of_separation_J_per_m2": "The energy to part the interface into two relaxed slabs, with the film still strained.", "shortest_distance_across_A": "The shortest distance between an atom of the substrate and one of the film.", "interface_dipole_eV": "How far joining raises the film's levels against the substrate's, from where a common vacuum level puts them."}, "search": ["the learned potential PET-MAD, with D3's dispersion, relaxed 32 placings, and has a work of separation of 1.52 J/m² for this one", "Al₂O₃ ends, before relaxing and in one cell of its face, in Al, O₃ at 0.8 Å, Al at 1.7 Å, Al at 2.2 Å", "Sc₂O₂S ends, before relaxing and in one cell of its face, in O, Sc at 0.5 Å, S at 2.3 Å"], "other_endings": [], "bonding": "shortest distance across 1.81 Å (O–Al, the film's atom first); contacts within 1.17 times their covalent radii and 0.7 Å of both atoms' shortest: O–Al 5.1 per nm² at 1.81–1.88 Å, Sc–O 3.8 per nm² at 2.00–2.13 Å", "structure": {"cell_A": [[9.498, 0.0, 0.0], [-4.749, 8.226, 0.0], [0.0, 0.0, 48.0]], "symbols": "Al O O O Al Al O O O Al Al O O O Al Al O O O Al Al O O O Al Al O O O Al Al O O O Al Al O O O Al Al O O O Al Al O O O Al Al O O O Al Al O O O Al Al O O O Al Al O O O Al Al O O O Al Al O O O Al Al O O O Al Al O O O Al Al O O O Al Al O O O Al Al O O O Al Al O O O Al Al O O O Al Al O O O Al Al O O O Al Al O O O Al Al O O O Al Al O O O Al Al O O O Al Al O O O Al Al O O O Al Al O O O Al O Sc S Sc O O Sc S Sc O O Sc S Sc O O Sc S Sc O O Sc S Sc O O Sc S Sc O O Sc S Sc O O Sc S Sc O O Sc S Sc O O Sc S Sc O O Sc S Sc O O Sc S Sc O O Sc S Sc O O Sc S Sc O O Sc S Sc O O Sc S Sc O O Sc S Sc O O Sc S Sc O O Sc S Sc O O Sc S Sc O O Sc S Sc O", "substrate_atoms": 160, "positions_from_the_learned_potential_A": [[0.0, 2.74, 6.5], [0.8, 1.27, 6.7], [0.87, 4.17, 6.7], [3.07, 2.78, 6.7], [2.37, 1.37, 7.58], [7.12, 4.11, 7.84], [1.64, 0.09, 8.84], [3.85, 1.37, 8.84], [1.63, 2.65, 8.84], [0.0, 2.74, 9.72], [2.37, 1.37, 10.17], [0.73, 4.0, 11.02], [-1.45, 2.74, 11.02], [0.73, 1.48, 11.02], [2.37, 4.11, 11.86], [0.0, 2.74, 12.34], [1.65, 2.85, 13.18], [-0.92, 4.11, 13.18], [4.02, 1.26, 13.18], [2.37, 1.37, 14.02], [0.0, 0.0, 14.5], [3.1, 2.63, 15.34], [0.92, 1.37, 15.34], [3.1, 0.11, 15.34], [-0.0, 2.74, 16.18], [2.37, 1.37, 16.66], [-0.73, 1.48, 17.5], [1.45, 2.74, 17.5], [-0.73, 4.0, 17.5], [2.38, 4.11, 18.32], [-0.0, 2.72, 18.84], [0.74, 1.25, 19.68], [0.88, 4.12, 19.65], [3.08, 2.83, 19.61], [2.38, 1.36, 20.68], [4.74, 8.2, 20.98], [1.59, 0.05, 21.85], [3.89, 1.36, 21.8], [1.7, 2.71, 21.76], [0.12, 2.59, 22.43], [-2.37, 6.86, 6.5], [-1.57, 5.38, 6.7], [3.25, 0.06, 6.7], [0.7, 6.89, 6.7], [0.0, 5.48, 7.58], [4.75, 8.23, 7.84], [-0.74, 4.2, 8.84], [1.48, 5.48, 8.84], [-0.74, 6.76, 8.84], [-2.37, 6.85, 9.72], [-0.0, 5.48, 10.17], [-1.65, 8.11, 11.02], [-3.83, 6.85, 11.02], [-1.65, 5.6, 11.02], [-0.0, 8.23, 11.86], [-2.37, 6.85, 12.34], [-0.73, 6.97, 13.18], [-3.29, 8.23, 13.18], [1.65, 5.37, 13.18], [-0.0, 5.48, 14.02], [-2.37, 4.11, 14.5], [0.73, 6.74, 15.34], [-1.45, 5.48, 15.34], [0.73, 4.22, 15.34], [-2.37, 6.85, 16.18], [0.0, 5.48, 16.66], [-3.1, 5.6, 17.5], [-0.92, 6.85, 17.5], [-3.1, 8.11, 17.5], [4.75, 0.01, 18.34], [-2.39, 6.86, 18.83], [-1.61, 5.37, 19.68], [-1.47, 8.21, 19.68], [0.73, 6.97, 19.63], [0.03, 5.52, 20.46], [7.11, 4.08, 20.97], [-0.77, 4.12, 22.07], [1.43, 5.44, 21.82], [-0.69, 6.76, 21.82], [-2.42, 6.79, 22.3], [4.75, 2.74, 6.5], [5.55, 1.27, 6.7], [5.62, 4.17, 6.7], [7.82, 2.78, 6.7], [7.12, 1.37, 7.58], [2.37, 4.11, 7.84], [6.39, 0.09, 8.84], [8.6, 1.37, 8.84], [6.38, 2.65, 8.84], [4.75, 2.74, 9.72], [7.12, 1.37, 10.17], [5.48, 4.0, 11.02], [3.29, 2.74, 11.02], [5.48, 1.48, 11.02], [7.12, 4.11, 11.86], [4.75, 2.74, 12.34], [6.4, 2.85, 13.18], [3.83, 4.11, 13.18], [8.77, 1.26, 13.18], [7.12, 1.37, 14.02], [4.75, 0.0, 14.5], [7.85, 2.63, 15.34], [5.67, 1.37, 15.34], [7.85, 0.11, 15.34], [4.75, 2.74, 16.18], [7.12, 1.37, 16.66], [4.02, 1.48, 17.5], [6.2, 2.74, 17.5], [4.02, 4.0, 17.5], [7.11, 4.1, 18.36], [4.75, 2.74, 18.84], [5.49, 1.27, 19.65], [5.67, 4.12, 19.63], [-1.62, 2.85, 19.73], [7.12, 1.38, 20.74], [4.74, 0.06, 20.92], [6.29, 0.09, 21.8], [8.63, 1.3, 21.88], [6.36, 2.72, 21.85], [4.68, 2.82, 22.34], [2.38, 6.86, 6.5], [3.18, 5.38, 6.7], [8.0, 0.06, 6.7], [5.45, 6.89, 6.7], [4.75, 5.48, 7.58], [0.0, 8.23, 7.84], [4.01, 4.2, 8.84], [6.23, 5.48, 8.84], [4.01, 6.76, 8.84], [2.37, 6.85, 9.72], [4.75, 5.48, 10.17], [3.1, 8.11, 11.02], [0.92, 6.85, 11.02], [3.1, 5.6, 11.02], [4.75, 8.23, 11.86], [2.37, 6.85, 12.34], [4.02, 6.97, 13.18], [1.45, 8.23, 13.18], [6.4, 5.37, 13.18], [4.75, 5.48, 14.02], [2.37, 4.11, 14.5], [5.48, 6.74, 15.34], [3.29, 5.48, 15.34], [5.48, 4.22, 15.34], [2.37, 6.85, 16.18], [4.75, 5.48, 16.66], [1.65, 5.6, 17.5], [3.83, 6.85, 17.5], [1.65, 8.11, 17.5], [-0.0, 0.0, 18.38], [2.39, 6.88, 18.82], [3.08, 5.39, 19.64], [8.03, 0.02, 19.68], [5.46, 6.95, 19.66], [4.73, 5.47, 20.65], [2.37, 4.11, 20.89], [3.92, 4.23, 21.71], [6.23, 5.42, 21.73], [3.98, 6.79, 21.83], [2.33, 6.9, 22.32], [0.73, 2.87, 41.5], [0.05, 4.83, 40.94], [2.09, 4.44, 39.17], [0.05, 4.83, 37.4], [0.73, 2.87, 36.9], [0.06, 4.83, 35.28], [0.74, 2.87, 34.78], [2.09, 4.44, 33.0], [0.74, 2.87, 31.21], [0.06, 4.83, 30.71], [0.74, 2.91, 29.08], [0.05, 4.84, 28.53], [2.18, 4.43, 26.63], [-0.07, 5.51, 23.37], [0.58, 2.53, 24.16], [-1.98, 5.22, 41.5], [-2.66, 7.18, 40.94], [-0.63, 6.79, 39.17], [-2.66, 7.18, 37.4], [-1.98, 5.22, 36.9], [-2.66, 7.18, 35.28], [-1.98, 5.22, 34.78], [-0.62, 6.79, 33.0], [-1.98, 5.22, 31.21], [-2.66, 7.18, 30.71], [-1.98, 5.23, 29.07], [-2.64, 7.19, 28.63], [-0.6, 6.8, 26.8], [-2.7, 7.36, 25.27], [-1.95, 6.11, 23.93], [6.84, 1.7, 41.5], [6.16, 3.65, 40.94], [-1.3, 3.26, 39.17], [6.16, 3.65, 37.4], [6.84, 1.69, 36.9], [6.16, 3.65, 35.28], [6.84, 1.7, 34.78], [-1.3, 3.26, 33.0], [6.84, 1.7, 31.21], [6.16, 3.66, 30.71], [6.84, 1.68, 29.1], [6.19, 3.64, 28.61], [-1.32, 3.27, 26.79], [6.1, 3.33, 25.17], [6.83, 1.57, 24.61], [4.8, 7.57, 41.5], [-0.63, 1.3, 40.94], [1.41, 0.91, 39.17], [-0.63, 1.3, 37.4], [4.8, 7.57, 36.9], [-0.62, 1.3, 35.28], [4.81, 7.57, 34.78], [1.41, 0.91, 33.0], [4.81, 7.57, 31.21], [-0.62, 1.3, 30.71], [4.81, 7.55, 29.07], [-0.63, 1.33, 28.62], [1.38, 1.01, 26.88], [-0.69, 1.29, 25.14], [4.78, 7.65, 24.65], [4.12, 4.05, 41.5], [3.44, 6.0, 40.94], [5.48, 5.61, 39.17], [3.45, 6.0, 37.4], [4.12, 4.05, 36.9], [3.45, 6.0, 35.28], [4.13, 4.05, 34.78], [5.48, 5.61, 33.0], [4.13, 4.05, 31.21], [3.45, 6.01, 30.71], [4.14, 4.05, 29.08], [3.45, 5.98, 28.62], [5.51, 5.52, 26.69], [3.45, 6.28, 25.22], [4.39, 3.17, 24.1], [3.45, 0.52, 41.5], [2.77, 2.48, 40.94], [4.8, 2.09, 39.17], [2.77, 2.48, 37.4], [3.44, 0.52, 36.9], [2.77, 2.48, 35.28], [3.45, 0.52, 34.78], [4.81, 2.09, 33.0], [3.45, 0.52, 31.21], [2.77, 2.48, 30.71], [3.43, 0.53, 29.1], [2.76, 2.52, 28.6], [4.79, 2.05, 26.88], [2.65, 2.37, 24.9], [3.4, 0.54, 24.61], [1.41, 6.4, 41.5], [5.48, 0.13, 40.94], [2.77, 7.96, 39.17], [5.48, 0.13, 37.4], [1.41, 6.4, 36.9], [5.48, 0.13, 35.28], [1.41, 6.4, 34.78], [2.77, 7.96, 33.0], [1.41, 6.4, 31.21], [5.48, 0.13, 30.71], [1.42, 6.36, 29.08], [5.46, 0.11, 28.63], [2.72, 7.95, 26.89], [5.38, 0.2, 25.09], [1.72, 6.74, 24.07]], "relaxed_positions_A": [[0.0, 2.74, 6.5], [0.8, 1.27, 6.7], [0.87, 4.17, 6.7], [3.07, 2.78, 6.7], [2.37, 1.37, 7.58], [7.12, 4.11, 7.84], [1.64, 0.09, 8.84], [3.85, 1.37, 8.84], [1.63, 2.65, 8.84], [0.0, 2.74, 9.72], [2.37, 1.37, 10.17], [0.73, 4.0, 11.02], [-1.45, 2.74, 11.02], [0.73, 1.48, 11.02], [2.37, 4.11, 11.86], [0.0, 2.74, 12.34], [1.65, 2.85, 13.18], [-0.92, 4.11, 13.18], [4.02, 1.26, 13.18], [2.37, 1.37, 14.02], [0.0, 0.0, 14.5], [3.1, 2.63, 15.34], [0.92, 1.37, 15.34], [3.1, 0.11, 15.34], [0.0, 2.74, 16.18], [2.37, 1.37, 16.66], [-0.73, 1.48, 17.5], [1.45, 2.74, 17.5], [-0.73, 4.0, 17.5], [2.39, 4.11, 18.31], [-0.0, 2.71, 18.83], [0.74, 1.26, 19.69], [0.88, 4.12, 19.66], [3.08, 2.83, 19.62], [2.38, 1.36, 20.68], [4.74, 8.2, 20.98], [1.59, 0.05, 21.86], [3.89, 1.35, 21.81], [1.71, 2.71, 21.78], [0.12, 2.59, 22.4], [-2.37, 6.86, 6.5], [-1.57, 5.38, 6.7], [3.25, 0.06, 6.7], [0.7, 6.89, 6.7], [0.0, 5.48, 7.58], [4.75, 8.23, 7.84], [-0.74, 4.2, 8.84], [1.48, 5.48, 8.84], [-0.74, 6.76, 8.84], [-2.37, 6.85, 9.72], [-0.0, 5.48, 10.17], [-1.65, 8.11, 11.02], [-3.83, 6.85, 11.02], [-1.65, 5.6, 11.02], [0.0, 8.23, 11.86], [-2.37, 6.85, 12.34], [-0.73, 6.97, 13.18], [-3.29, 8.23, 13.18], [1.65, 5.37, 13.18], [0.0, 5.48, 14.02], [-2.37, 4.11, 14.5], [0.73, 6.74, 15.34], [-1.45, 5.48, 15.34], [0.73, 4.22, 15.34], [-2.37, 6.85, 16.18], [0.0, 5.48, 16.66], [-3.1, 5.6, 17.5], [-0.92, 6.85, 17.5], [-3.1, 8.11, 17.5], [4.75, 0.01, 18.32], [-2.39, 6.86, 18.82], [-1.61, 5.37, 19.69], [-1.47, 8.21, 19.69], [0.74, 6.97, 19.63], [0.04, 5.52, 20.43], [7.1, 4.08, 20.96], [-0.78, 4.12, 22.07], [1.42, 5.44, 21.81], [-0.69, 6.75, 21.81], [-2.42, 6.78, 22.28], [4.75, 2.74, 6.5], [5.55, 1.27, 6.7], [5.62, 4.17, 6.7], [7.82, 2.78, 6.7], [7.12, 1.37, 7.58], [2.37, 4.11, 7.84], [6.39, 0.09, 8.84], [8.6, 1.37, 8.84], [6.38, 2.65, 8.84], [4.75, 2.74, 9.72], [7.12, 1.37, 10.17], [5.48, 4.0, 11.02], [3.29, 2.74, 11.02], [5.48, 1.48, 11.02], [7.12, 4.11, 11.86], [4.75, 2.74, 12.34], [6.4, 2.85, 13.18], [3.83, 4.11, 13.18], [8.77, 1.26, 13.18], [7.12, 1.37, 14.02], [4.75, 0.0, 14.5], [7.85, 2.63, 15.34], [5.67, 1.37, 15.34], [7.85, 0.11, 15.34], [4.75, 2.74, 16.18], [7.12, 1.37, 16.66], [4.02, 1.48, 17.5], [6.2, 2.74, 17.5], [4.02, 4.0, 17.5], [7.11, 4.1, 18.34], [4.75, 2.74, 18.82], [5.5, 1.27, 19.66], [5.66, 4.12, 19.63], [-1.62, 2.84, 19.74], [7.12, 1.38, 20.73], [4.75, 0.06, 20.91], [6.28, 0.1, 21.82], [8.63, 1.29, 21.9], [6.37, 2.72, 21.87], [4.68, 2.81, 22.31], [2.38, 6.86, 6.5], [3.18, 5.38, 6.7], [8.0, 0.06, 6.7], [5.45, 6.89, 6.7], [4.75, 5.48, 7.58], [0.0, 8.23, 7.84], [4.01, 4.2, 8.84], [6.23, 5.48, 8.84], [4.01, 6.76, 8.84], [2.37, 6.85, 9.72], [4.75, 5.48, 10.17], [3.1, 8.11, 11.02], [0.92, 6.85, 11.02], [3.1, 5.6, 11.02], [4.75, 8.23, 11.86], [2.37, 6.85, 12.34], [4.02, 6.97, 13.18], [1.45, 8.23, 13.18], [6.4, 5.37, 13.18], [4.75, 5.48, 14.02], [2.37, 4.11, 14.5], [5.48, 6.74, 15.34], [3.29, 5.48, 15.34], [5.48, 4.22, 15.34], [2.37, 6.85, 16.18], [4.75, 5.48, 16.66], [1.65, 5.6, 17.5], [3.83, 6.85, 17.5], [1.65, 8.11, 17.5], [0.0, 0.0, 18.36], [2.4, 6.88, 18.8], [3.08, 5.39, 19.65], [8.03, 0.02, 19.69], [5.46, 6.94, 19.67], [4.73, 5.47, 20.65], [2.37, 4.1, 20.87], [3.91, 4.23, 21.73], [6.23, 5.41, 21.74], [3.98, 6.79, 21.85], [2.33, 6.89, 22.29], [0.74, 2.87, 41.46], [0.06, 4.83, 40.91], [2.09, 4.44, 39.14], [0.06, 4.83, 37.36], [0.74, 2.87, 36.86], [0.06, 4.83, 35.25], [0.74, 2.87, 34.74], [2.1, 4.44, 32.96], [0.74, 2.87, 31.18], [0.06, 4.83, 30.67], [0.74, 2.9, 29.05], [0.06, 4.84, 28.48], [2.17, 4.43, 26.61], [-0.07, 5.5, 23.33], [0.58, 2.54, 24.16], [-1.98, 5.22, 41.46], [-2.66, 7.18, 40.91], [-0.62, 6.79, 39.14], [-2.66, 7.18, 37.36], [-1.98, 5.22, 36.86], [-2.65, 7.18, 35.25], [-1.97, 5.22, 34.74], [-0.62, 6.79, 32.96], [-1.97, 5.22, 31.18], [-2.65, 7.18, 30.67], [-1.98, 5.23, 29.05], [-2.63, 7.19, 28.58], [-0.6, 6.8, 26.78], [-2.7, 7.36, 25.23], [-1.94, 6.1, 23.92], [6.84, 1.7, 41.46], [6.16, 3.65, 40.91], [-1.3, 3.26, 39.14], [6.16, 3.65, 37.36], [6.84, 1.69, 36.86], [6.17, 3.65, 35.25], [6.85, 1.7, 34.74], [-1.3, 3.26, 32.96], [6.85, 1.7, 31.18], [6.17, 3.66, 30.67], [6.85, 1.68, 29.08], [6.19, 3.63, 28.57], [-1.32, 3.27, 26.77], [6.12, 3.34, 25.11], [6.82, 1.58, 24.59], [4.81, 7.57, 41.46], [-0.62, 1.3, 40.91], [1.41, 0.91, 39.14], [-0.62, 1.3, 37.36], [4.81, 7.57, 36.86], [-0.62, 1.3, 35.25], [4.81, 7.57, 34.74], [1.42, 0.91, 32.96], [4.81, 7.57, 31.18], [-0.62, 1.3, 30.67], [4.82, 7.55, 29.05], [-0.62, 1.33, 28.58], [1.38, 1.01, 26.85], [-0.69, 1.28, 25.08], [4.79, 7.64, 24.63], [4.13, 4.05, 41.46], [3.45, 6.0, 40.91], [5.48, 5.61, 39.14], [3.45, 6.0, 37.36], [4.13, 4.04, 36.86], [3.45, 6.0, 35.25], [4.13, 4.05, 34.74], [5.49, 5.61, 32.96], [4.13, 4.05, 31.18], [3.45, 6.01, 30.67], [4.14, 4.06, 29.06], [3.45, 5.98, 28.57], [5.51, 5.52, 26.67], [3.47, 6.27, 25.16], [4.4, 3.18, 24.09], [3.45, 0.52, 41.46], [2.77, 2.48, 40.91], [4.81, 2.09, 39.14], [2.77, 2.48, 37.36], [3.45, 0.52, 36.86], [2.78, 2.48, 35.25], [3.45, 0.52, 34.74], [4.81, 2.09, 32.96], [3.45, 0.52, 31.18], [2.78, 2.48, 30.67], [3.44, 0.53, 29.08], [2.77, 2.52, 28.55], [4.8, 2.06, 26.85], [2.65, 2.36, 24.82], [3.41, 0.54, 24.59], [1.41, 6.4, 41.46], [5.48, 0.13, 40.91], [2.77, 7.96, 39.14], [5.49, 0.13, 37.36], [1.41, 6.4, 36.86], [5.49, 0.13, 35.25], [1.42, 6.4, 34.74], [2.77, 7.96, 32.96], [1.42, 6.4, 31.18], [5.49, 0.13, 30.67], [1.43, 6.37, 29.05], [5.46, 0.11, 28.58], [2.73, 7.95, 26.85], [5.4, 0.2, 25.03], [1.72, 6.73, 24.06]], "largest_force_eV_per_A": 0.07}, "notes_on_the_results": {"warnings": ["The joined cell has rearranged, moving an atom of Sc in Sc₂O₂S by 1.8 Å, and another search could end elsewhere."]}, "run_times": ["structure search with the learned potential PET-MAD and D3 (265 atoms): 988 s on 16 vCPUs (AMD EPYC).", "r²SCAN+rVV10 potentials and edges of a bulk crystal in our DFT code, 2 runs (10 atoms): 7 to 8 s each on 16 vCPUs (AMD EPYC, Intel Xeon).", "HSE06 band edges of a bulk crystal in our DFT code, 2 runs (10 atoms): 10 to 20 s each on 16 vCPUs (AMD EPYC, Intel Xeon).", "r²SCAN+rVV10 relaxation of a slab in our DFT code, 3 runs (105 to 265 atoms): 31 to 529 s each on 16 vCPUs (AMD EPYC, Intel Xeon).", "r²SCAN+rVV10 single point of a slab in our DFT code (265 atoms): 220 s on 60 vCPUs (AMD EPYC).", "r²SCAN+rVV10 single point of a slab in our DFT code, 2 runs (105 to 160 atoms): 132 to 154 s each on 16 vCPUs (AMD EPYC)."]}